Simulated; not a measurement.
{"formula": "CaPdF5", "space_group": "C2/c", "property": "a calculation that gave no result", "of": {"calculation": "a fit to the energies of spin orders", "settings": {"transition": "Néel"}}, "method": {"name": "a fit to the energies of spin orders, for the crystal as relaxed in r²SCAN", "program": "The DFT code for the ground state"}, "notes": ["Those differ slightly, which adds to the error of any difference between the runs, and can by itself fail a check.", "The remaining notes are on the crystal's structure and ground state.", "r²SCAN can choose the wrong magnetic order, or give one to a crystal that really has none."], "caution": "The crystal's structure or ground state is in some doubt; see the notes after the results.", "structure": {"cell": {"a": 9.207, "b": 6.43, "c": 8.121, "beta": 116.32}, "sites": [["Ca", "4e", 0, 0.4574, 0.25], ["Pd", "4a", 0, 0, 0], ["F", "4e", 0, 0.0972, 0.25], ["F", "8f", 0.0082, 0.3055, 0.972], ["F", "8f", 0.2338, 0.0145, 0.6202]], "relaxed_in": "r²SCAN", "starting_structure": "a guess, made by putting other elements into another crystal's structure, and relaxing or resizing it with learned potentials"}, "ground_state": {"method": "r²SCAN", "program": "dft", "energy_above_hull_meV_per_atom": 23, "magnetic_order": "antiferromagnetic"}, "notes_on_the_results": {"notes": ["The calculation in r²SCAN gave no ordering temperature. The couplings were to be fitted to the energies of collinear orders. 16 runs were made, in cells of up to 28 atoms, of which 11 are left out, for moments that changed their sizes or directions. The k-meshes have 24 to 48 points. That leaves too few to fix the couplings, so there are no values. Spins that turn over or change size with their order don't follow a Heisenberg model.", "The remaining notes are on the crystal's structure and ground state.", "Without a U, the gap in r²SCAN of a compound with moments on an open d shell can be several times too narrow."]}, "run_times": {"this_calculation": ["r²SCAN single point, 3 runs (14 atoms, 48 k-points, spin-polarised): 17 to 21 s each on 4 vCPUs (AMD EPYC), summing to 56 s.", "r²SCAN single point, 15 runs (28 atoms, spin-polarised): from 8 s to 18 s (both of those: 24 k-points) on 16 vCPUs (AMD EPYC), summing to 3.0 min.", "r²SCAN single point, 6 runs (28 atoms, 24 k-points, spin-polarised): 28 to 93 s each on 16 vCPUs (AMD EPYC), summing to 5.2 min.", "Together these used 2.2 vCPU-hours."]}}